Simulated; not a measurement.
{"material": "P4/mmm TiAlN₂(001) [rock salt (100)] on Immm LiC(101)", "family": "metals on semiconductors and insulators", "design": {"substrate": "LiC", "film": "TiAlN2", "fit": 1}, "method": "One abrupt interface between two stoichiometric slabs in vacuum, at 0 K, with the film strained to the substrate. Indices are on the axes of each space group's standard setting. Each crystal was relaxed beforehand in r²SCAN+rVV10 in VASP. The learned potential PET-MAD ranked its faces and endings, and with D3 chose the arrangement, and but for magnetic metals and some other magnets set the film's thinning and inner displacements and each slab's far face, which DFT holds as they are. r²SCAN+rVV10 in our DFT code (PAW, 480 eV, dipole correction) relaxed up to 6 Å on each side of the interface, and the same atoms of each slab alone, for up to three pairs of endings. The values are those of the pair with the highest work of separation less the cost of its two cuts, which is the potential's less what the bare slabs gain in DFT. Band edges are those of the unstrained bulk crystals in HSE06, plus any spin–orbit shift from r²SCAN in VASP, lined up by the atoms' potentials in each slab's middle, and followed to the interface along any field there.", "check_against_measurements": {"summary": "The barriers were compared with published measurements on 249 pairs, whatever face was measured and with a pair's two barriers related by its measured gap, and were 0.45 eV off for electrons and 0.53 for holes (root mean square), with the largest misses on wide gaps. Their differences between two substrates under one metal beat predicting none, though for electrons only narrowly without the gaps of over 5 eV, but those between two metals on one substrate didn't: they were 0.44 eV off against 0.38, though 70% of those measured at 0.2 eV or more had the right sign. The works were compared with those of 62 pairs, mostly from liquid drops on ceramics or glass and then raised by 28% (the median by which the solid metals' calculated surface energies exceed their liquids' measured surface tensions), and were 0.76 J/m² too high on average, most of all on nitrides, SiC and diamond, and their differences were worse than predicting none (1.04 against 0.54 J/m²). The dipole is unchecked. Where two metals' barriers were calculated to differ by 0.65 eV or more, the measured difference was typically a third of that, so a ranking of metals is the calculation's, and may not hold in real contacts. The 25 electron barriers that were calculated at 0.6 eV or less, with 1.5 eV or more for holes, were 0.5 eV too low on average. About a fifth of the library was added after this comparison: most of its magnets, ordered alloys and semimetals, every crystal of over 24 atoms, and those with Pr, Nd or a noble gas. Eleven electron barriers with those metals, seven of them Cr's, were then 0.77 eV off, or 0.43 without Cr on BN, which was 2.2 eV too low. Three more were stopped unfinished.", "properties": {"electron barrier": {"bar": "missed, with an error in a change of substrate of 0.63 eV, against a bar of 0.40 and 1.31 for predicting no change", "least_change_taken_as_resolved": "0.65 eV"}, "hole barrier": {"bar": "missed, with an error in a change of substrate of 0.80 eV, against a bar of 0.40 and 1.71 for predicting no change", "least_change_taken_as_resolved": "0.8 eV"}}, "failed": {"a barrier's change between two metals on one substrate": "an error of 0.44 eV, against a bar of 0.40 and 0.38 for predicting no change", "work of separation": "an error in a change of 1.04 J/m², against a bar of 0.45 and 0.54 for predicting no change"}}, "known_limit": "Against measurements of liquid metals on crystals with a gap, this method's works of separation did worse than predicting no change. They are those of ideal, clean faces, and can be many times the measured ones, above all on diamond, SiC and nitrides. Our DFT code often warns that a k-mesh, which is shifted off Γ, lacks the crystal's symmetry. For 107 bulk crystals with that warning, the HSE06 gaps were within 0.1 eV of VASP's. Its effect on the slabs is untested.", "warnings": ["Under this face, TiAlN₂'s ordered cell has planes with unlike shares of Al and Ti, where a random alloy's are alike. So its bare levels and the values belong to this ordering and ending, and needn't be the alloy's.", "TiAlN₂ is a small ordered cell, which stands for a crystal whose mixed atoms are usually disordered.", "Nothing tests how far the two crystals would react in time, or whether this interface could be grown. Other faces, endings or oxygen contents can give very different values."], "substrate": {"formula": "LiC", "space_group": "Immm", "lattice_lengths_A": [3.582, 4.812, 5.329], "face": "(101)", "cells_in_the_ending": 1, "outer_planes_before_relaxing": "Li, C₂ at 0.7 Å, Li at 1.4 Å, Li at 3.0 Å", "on_the_relaxed_bare_face": "each element's outermost atom lies at a depth of 0.0 Å for Li and 0.5 Å for C", "hse06_gap_eV": 4.64, "r2scan_rvv10_gap_without_spin_orbit_coupling_eV": 3.68, "spin_orbit_coupling_included": false, "bare_ionisation_energy_eV": 6.39, "bare_electron_affinity_eV": 1.75}, "film": {"formula": "TiAlN2", "space_group": "P4/mmm", "lattice_lengths_A": [2.923, 2.923, 4.207], "face": "(001)", "cells_in_the_ending": 1, "outer_planes_before_relaxing": "TiN, AlN at 2.1 Å", "on_the_relaxed_bare_face": "each element's outermost atom lies at a depth of 0.0 Å for N, 0.0 Å for Ti and 2.1 Å for Al", "note": "The lattice lengths are the unstrained crystal's, and the bare levels the strained film's.", "bare_work_function_eV": 1.69}, "fit": "9 cells of TiAlN₂(001) on 5 of LiC(101), with [120] along [10-1], in 77.2 Å² and 248 atoms; the film is strained by +3.7% and −3.1% in the plane and +0.0% along its normal", "values": {"electron_barrier_eV": 0.42, "hole_barrier_eV": 4.23, "work_of_separation_J_per_m2": 0.8, "shortest_distance_across_A": 2.05, "interface_dipole_eV": -0.47}, "standard_errors": {}, "definitions": {"electron_barrier_eV": "The substrate's conduction edge less the Fermi level.", "hole_barrier_eV": "The Fermi level less the substrate's valence edge.", "work_of_separation_J_per_m2": "The energy to part the interface into two relaxed slabs, with the film still strained.", "shortest_distance_across_A": "The shortest distance between an atom of the substrate and one of the film.", "interface_dipole_eV": "How far joining raises the film's levels against the substrate's, from where a common vacuum level puts them."}, "search": ["the learned potential PET-MAD, with D3's dispersion, relaxed 32 placings of 2 pairs of endings, and has a work of separation of 1.03 J/m² for this one", "LiC ends, before relaxing and in one cell of its face, in Li, C₂ at 0.7 Å, Li at 1.4 Å, Li at 3.0 Å", "TiAlN₂ ends, before relaxing and in one cell of its face, in TiN, AlN at 2.1 Å", "TiAlN₂'s indices are on its ordered cell's axes, and its (001) is the (100) face of its parent rock salt"], "other_endings": ["in the same DFT with TiAlN₂ ending in AlN, TiN at 2.1 Å, which ranks 0.18 J/m² behind: electron barrier 0.28 eV, hole barrier 4.36 eV, dipole +0.59 eV and work of separation 0.62 J/m², with a bare work function of 2.62 eV for TiAlN₂ and Al–C nearest across (its joined cell's furthest atom, of C, moved 1.23 Å; less sure, for charge in r²SCAN's own bands and a rearranged joined cell)"], "bonding": "shortest distance across 2.05 Å (N–Li, the film's atom first); contacts within 1.17 times their covalent radii and 0.7 Å of both atoms' shortest: N–Li 5.2 per nm² at 2.05–2.17 Å, Ti–C 10.4 per nm² at 2.12–2.70 Å, Ti–Li 9.1 per nm² at 2.55–3.20 Å", "structure": {"cell_A": [[-5.138, 3.851, 0.0], [-9.784, -7.701, 0.0], [0.0, 0.0, 44.8]], "symbols": "Li C C Li Li C C Li Li C C Li Li C C Li Li C C Li Li C C Li Li C C Li Li C C Li Li C C Li Li C C Li Li C C Li Li C C Li Li C C Li Li C C Li Li C C Li Li C C Li Li C C Li Li C C Li Li C C Li Li C C Li Li C C Li Li C C Li Li C C Li Li C C Li Li C C Li Li C C Li Li C C Li Li C C Li Li C C Li Li C C Li Li C C Li Li C C Li Li C C Li Li C C Li Li C C Li Al N Ti N Al N Ti N Al N Ti N Al N Ti N Al N Ti N Al N Ti N Al N Ti N Al N Ti N Al N Ti N Al N Ti N Al N Ti N Al N Ti N Al N Ti N Al N Ti N Al N Ti N Al N Ti N Al N Ti N Al N Ti N Al N Ti N Al N Ti N Al N Ti N Al N Ti N Al N Ti N Al N Ti N Al N Ti N Al N Ti N Al N Ti N", "substrate_atoms": 140, "positions_from_the_learned_potential_A": [[-10.43, -1.2, 6.69], [-9.14, -2.95, 7.22], [-8.39, -1.95, 7.22], [-7.06, -3.72, 7.93], [-8.91, -2.35, 9.48], [-8.69, -0.28, 10.2], [-10.82, -3.13, 10.2], [-10.6, -1.07, 10.91], [-7.31, -3.54, 12.45], [-11.1, -1.48, 13.17], [-10.35, -0.48, 13.17], [-9.0, -2.27, 13.88], [-10.85, -0.89, 15.43], [-9.5, -2.68, 16.14], [-8.75, -1.68, 16.14], [-7.4, -3.47, 16.85], [-9.25, -2.09, 18.4], [-9.03, -0.03, 19.11], [-11.16, -2.88, 19.11], [-10.94, -0.82, 19.82], [-7.64, -3.31, 21.33], [-11.45, -1.26, 22.18], [-5.53, -4.14, 22.07], [-9.3, -2.03, 22.71], [-5.78, -4.38, 24.28], [-9.9, -2.43, 24.95], [-9.02, -1.53, 25.06], [-7.43, -2.86, 25.4], [-6.42, -1.2, 6.69], [-5.12, -2.95, 7.22], [-4.37, -1.95, 7.22], [-8.19, 0.13, 7.93], [-4.89, -2.35, 9.48], [-4.68, -0.28, 10.2], [-6.81, -3.13, 10.2], [-6.59, -1.07, 10.91], [-8.43, 0.31, 12.45], [-7.09, -1.48, 13.17], [-6.34, -0.48, 13.17], [-4.99, -2.27, 13.88], [-6.84, -0.89, 15.43], [-5.49, -2.68, 16.14], [-4.74, -1.68, 16.14], [-8.53, 0.38, 16.85], [-5.24, -2.09, 18.4], [-5.02, -0.03, 19.11], [-7.15, -2.88, 19.11], [-6.93, -0.82, 19.82], [-8.77, 0.55, 21.32], [-7.38, -1.24, 22.09], [-6.68, -0.2, 22.1], [-5.35, -2.09, 22.68], [-7.16, -0.53, 24.16], [-5.36, -2.38, 25.0], [-5.65, -1.29, 25.59], [-8.65, 0.44, 25.56], [-2.41, -1.2, 6.69], [-6.25, 0.9, 7.22], [-5.5, 1.9, 7.22], [-4.18, 0.13, 7.93], [-6.02, 1.5, 9.48], [-0.66, -0.28, 10.2], [-7.94, 0.72, 10.2], [-2.58, -1.07, 10.91], [-4.42, 0.31, 12.45], [-3.08, -1.48, 13.17], [-2.32, -0.48, 13.17], [-6.12, 1.58, 13.88], [-2.82, -0.89, 15.43], [-6.61, 1.17, 16.14], [-5.86, 2.17, 16.14], [-4.52, 0.38, 16.85], [-6.36, 1.76, 18.4], [-1.0, -0.03, 19.11], [-8.28, 0.97, 19.11], [-2.92, -0.82, 19.82], [-4.78, 0.6, 21.33], [-3.49, -1.21, 22.1], [-2.74, -0.21, 22.08], [-6.52, 1.91, 22.7], [-3.41, -0.66, 24.27], [-7.14, 1.68, 25.03], [-6.36, 2.66, 24.93], [-5.19, 0.99, 25.56], [-13.32, -5.05, 6.69], [-2.24, 0.9, 7.22], [-11.27, -5.8, 7.22], [-9.95, -7.57, 7.93], [-2.01, 1.5, 9.48], [-11.57, -4.13, 10.2], [-3.93, 0.72, 10.2], [-13.48, -4.92, 10.91], [-0.41, 0.31, 12.45], [-4.2, 2.37, 13.17], [-13.23, -4.33, 13.17], [-2.1, 1.58, 13.88], [-13.73, -4.74, 15.43], [-2.6, 1.17, 16.14], [-11.64, -5.53, 16.14], [-10.29, -7.32, 16.85], [-2.35, 1.76, 18.4], [-11.91, -3.88, 19.11], [-4.27, 0.97, 19.11], [-13.83, -4.67, 19.82], [-0.8, 0.58, 21.32], [-4.58, 2.69, 22.08], [-13.59, -4.02, 22.12], [-2.52, 1.85, 22.68], [-14.15, -4.38, 24.23], [-3.17, 1.5, 25.15], [-12.13, -5.28, 24.87], [-10.78, -6.9, 25.26], [-9.31, -5.05, 6.69], [-13.15, -2.95, 7.22], [-12.4, -1.95, 7.22], [-11.07, -3.72, 7.93], [-12.92, -2.35, 9.48], [-7.56, -4.13, 10.2], [-9.7, -6.98, 10.2], [-9.47, -4.92, 10.91], [-11.32, -3.54, 12.45], [-9.97, -5.33, 13.17], [-9.22, -4.33, 13.17], [-7.88, -6.12, 13.88], [-9.72, -4.74, 15.43], [-8.37, -6.53, 16.14], [-7.62, -5.53, 16.14], [-11.41, -3.47, 16.85], [-8.12, -5.94, 18.4], [-7.9, -3.88, 19.11], [-10.04, -6.73, 19.11], [-9.82, -4.67, 19.82], [-11.68, -3.29, 21.31], [-10.37, -5.04, 22.07], [-9.6, -4.06, 22.07], [-8.3, -5.77, 22.64], [-10.04, -4.5, 24.26], [-8.68, -6.01, 24.98], [-7.93, -5.01, 25.17], [-11.9, -3.08, 24.41], [-8.19, 0.21, 38.02], [-5.03, -3.0, 38.11], [-5.02, -3.0, 35.95], [-8.19, 0.21, 35.95], [-8.19, 0.21, 33.88], [-5.02, -3.0, 33.88], [-5.02, -2.99, 31.79], [-8.19, 0.21, 31.81], [-8.2, 0.22, 29.64], [-5.03, -2.99, 29.7], [-5.1, -2.92, 27.59], [-8.22, 0.22, 27.64], [-10.93, -1.07, 38.02], [-7.77, -4.28, 38.11], [-7.77, -4.28, 35.95], [-10.93, -1.07, 35.95], [-10.93, -1.07, 33.88], [-7.77, -4.28, 33.88], [-7.76, -4.27, 31.81], [-10.93, -1.06, 31.82], [-10.91, -1.03, 29.72], [-7.77, -4.27, 29.75], [-7.81, -4.34, 27.69], [-10.98, -1.07, 27.75], [-6.99, -2.35, 38.02], [-8.97, -1.71, 38.11], [-8.96, -1.71, 35.95], [-6.99, -2.36, 35.95], [-6.99, -2.36, 33.88], [-8.96, -1.71, 33.88], [-8.96, -1.7, 31.8], [-6.99, -2.35, 31.81], [-7.02, -2.34, 29.69], [-8.97, -1.69, 29.71], [-9.05, -1.72, 27.55], [-7.08, -2.39, 27.7], [-8.54, -6.2, 38.02], [-10.52, -5.57, 38.11], [-10.51, -5.57, 35.95], [-8.54, -6.21, 35.95], [-8.54, -6.21, 33.88], [-10.51, -5.56, 33.88], [-10.51, -5.57, 31.81], [-8.54, -6.21, 31.82], [-8.53, -6.19, 29.8], [-10.52, -5.57, 29.78], [-10.5, -5.54, 27.8], [-8.55, -6.23, 27.87], [-9.74, -3.64, 38.02], [-11.71, -3.0, 38.11], [-11.71, -3.0, 35.95], [-9.74, -3.64, 35.95], [-9.74, -3.64, 33.88], [-11.71, -3.0, 33.88], [-11.7, -2.99, 31.81], [-9.73, -3.63, 31.82], [-9.71, -3.59, 29.75], [-11.69, -2.99, 29.77], [-11.72, -3.0, 27.77], [-9.77, -3.66, 27.76], [-1.5, 0.21, 38.02], [-3.48, 0.85, 38.11], [-3.47, 0.85, 35.95], [-1.5, 0.21, 35.95], [-1.5, 0.21, 33.88], [-3.47, 0.85, 33.88], [-3.48, 0.84, 31.8], [-1.51, 0.2, 31.82], [-1.52, 0.17, 29.73], [-3.46, 0.84, 29.74], [-3.41, 0.87, 27.65], [-1.46, 0.24, 27.68], [-12.48, -4.92, 38.02], [-4.68, 3.42, 38.11], [-4.67, 3.42, 35.95], [-12.48, -4.92, 35.95], [-12.48, -4.92, 33.88], [-4.67, 3.42, 33.88], [-4.68, 3.41, 31.81], [-12.49, -4.92, 31.82], [-12.49, -4.94, 29.78], [-4.7, 3.39, 29.76], [-4.64, 3.42, 27.77], [-12.47, -4.9, 27.84], [-4.25, -1.07, 38.02], [-6.22, -0.43, 38.11], [-6.22, -0.43, 35.95], [-4.25, -1.07, 35.95], [-4.25, -1.07, 33.88], [-6.22, -0.43, 33.88], [-6.23, -0.43, 31.79], [-4.25, -1.08, 31.8], [-4.24, -1.08, 29.7], [-6.24, -0.43, 29.71], [-6.23, -0.45, 27.6], [-4.19, -1.05, 27.78], [-5.44, 1.5, 38.02], [-2.28, -1.71, 38.11], [-2.28, -1.71, 35.95], [-5.44, 1.49, 35.95], [-5.44, 1.5, 33.88], [-2.28, -1.71, 33.88], [-2.28, -1.73, 31.79], [-5.45, 1.48, 31.81], [-5.46, 1.45, 29.69], [-2.25, -1.73, 29.7], [-2.23, -1.71, 27.55], [-5.4, 1.48, 27.68]], "relaxed_positions_A": [[-10.43, -1.2, 6.69], [-9.14, -2.95, 7.22], [-8.39, -1.95, 7.22], [-7.06, -3.72, 7.93], [-8.91, -2.35, 9.48], [-8.69, -0.28, 10.2], [-10.82, -3.13, 10.2], [-10.6, -1.07, 10.91], [-7.31, -3.54, 12.45], [-11.1, -1.48, 13.17], [-10.35, -0.48, 13.17], [-9.0, -2.27, 13.88], [-10.85, -0.89, 15.43], [-9.5, -2.68, 16.14], [-8.75, -1.68, 16.14], [-7.4, -3.47, 16.85], [-9.25, -2.09, 18.4], [-9.03, -0.03, 19.11], [-11.16, -2.88, 19.11], [-10.94, -0.82, 19.82], [-7.63, -3.32, 21.37], [-11.44, -1.31, 22.12], [-5.54, -4.17, 22.07], [-9.3, -2.07, 22.78], [-5.75, -4.39, 24.44], [-9.83, -2.49, 24.97], [-8.97, -1.57, 25.04], [-7.35, -2.76, 25.6], [-6.42, -1.2, 6.69], [-5.12, -2.95, 7.22], [-4.37, -1.95, 7.22], [-8.19, 0.13, 7.93], [-4.89, -2.35, 9.48], [-4.68, -0.28, 10.2], [-6.81, -3.13, 10.2], [-6.59, -1.07, 10.91], [-8.43, 0.31, 12.45], [-7.09, -1.48, 13.17], [-6.34, -0.48, 13.17], [-4.99, -2.27, 13.88], [-6.84, -0.89, 15.43], [-5.49, -2.68, 16.14], [-4.74, -1.68, 16.14], [-8.53, 0.38, 16.85], [-5.24, -2.09, 18.4], [-5.02, -0.03, 19.11], [-7.15, -2.88, 19.11], [-6.93, -0.82, 19.82], [-8.79, 0.54, 21.37], [-7.38, -1.28, 22.09], [-6.68, -0.24, 22.09], [-5.34, -2.16, 22.8], [-7.09, -0.56, 24.24], [-5.27, -2.4, 25.07], [-5.62, -1.32, 25.7], [-8.6, 0.36, 25.63], [-2.41, -1.2, 6.69], [-6.25, 0.9, 7.22], [-5.5, 1.9, 7.22], [-4.18, 0.13, 7.93], [-6.02, 1.5, 9.48], [-0.66, -0.28, 10.2], [-7.94, 0.72, 10.2], [-2.58, -1.07, 10.91], [-4.42, 0.31, 12.45], [-3.08, -1.48, 13.17], [-2.32, -0.48, 13.17], [-6.12, 1.58, 13.88], [-2.82, -0.89, 15.43], [-6.61, 1.17, 16.14], [-5.86, 2.17, 16.14], [-4.52, 0.38, 16.85], [-6.36, 1.76, 18.4], [-1.0, -0.03, 19.11], [-8.28, 0.97, 19.11], [-2.92, -0.82, 19.82], [-4.81, 0.57, 21.37], [-3.5, -1.24, 22.1], [-2.76, -0.23, 22.08], [-6.55, 1.88, 22.79], [-3.52, -0.85, 24.43], [-7.1, 1.54, 24.98], [-6.45, 2.62, 25.0], [-5.17, 1.08, 25.68], [-13.32, -5.05, 6.69], [-2.24, 0.9, 7.22], [-11.27, -5.8, 7.22], [-9.95, -7.57, 7.93], [-2.01, 1.5, 9.48], [-11.57, -4.13, 10.2], [-3.93, 0.72, 10.2], [-13.48, -4.92, 10.91], [-0.41, 0.31, 12.45], [-4.2, 2.37, 13.17], [-13.23, -4.33, 13.17], [-2.1, 1.58, 13.88], [-13.73, -4.74, 15.43], [-2.6, 1.17, 16.14], [-11.64, -5.53, 16.14], [-10.29, -7.32, 16.85], [-2.35, 1.76, 18.4], [-11.91, -3.88, 19.11], [-4.27, 0.97, 19.11], [-13.83, -4.67, 19.82], [-0.82, 0.55, 21.36], [-4.61, 2.64, 22.09], [-13.6, -4.1, 22.04], [-2.5, 1.82, 22.77], [-14.17, -4.25, 24.27], [-3.17, 1.61, 25.34], [-12.08, -5.3, 24.88], [-11.1, -7.08, 25.69], [-9.31, -5.05, 6.69], [-13.15, -2.95, 7.22], [-12.4, -1.95, 7.22], [-11.07, -3.72, 7.93], [-12.92, -2.35, 9.48], [-7.56, -4.13, 10.2], [-9.7, -6.98, 10.2], [-9.47, -4.92, 10.91], [-11.32, -3.54, 12.45], [-9.97, -5.33, 13.17], [-9.22, -4.33, 13.17], [-7.88, -6.12, 13.88], [-9.72, -4.74, 15.43], [-8.37, -6.53, 16.14], [-7.62, -5.53, 16.14], [-11.41, -3.47, 16.85], [-8.12, -5.94, 18.4], [-7.9, -3.88, 19.11], [-10.04, -6.73, 19.11], [-9.82, -4.67, 19.82], [-11.67, -3.33, 21.34], [-10.34, -5.1, 22.05], [-9.57, -4.11, 22.06], [-8.27, -5.87, 22.66], [-9.96, -4.63, 24.35], [-8.4, -6.0, 24.84], [-7.9, -5.04, 25.49], [-11.78, -3.19, 24.61], [-8.18, 0.25, 38.1], [-5.02, -2.96, 38.18], [-5.01, -2.96, 36.03], [-8.18, 0.24, 36.03], [-8.18, 0.25, 33.95], [-5.01, -2.96, 33.95], [-5.0, -2.96, 31.86], [-8.18, 0.25, 31.89], [-8.2, 0.26, 29.64], [-5.01, -2.95, 29.76], [-5.09, -2.83, 27.47], [-8.22, 0.25, 27.65], [-10.92, -1.04, 38.1], [-7.76, -4.25, 38.18], [-7.76, -4.25, 36.03], [-10.92, -1.04, 36.03], [-10.92, -1.04, 33.95], [-7.76, -4.25, 33.95], [-7.75, -4.23, 31.87], [-10.91, -1.03, 31.88], [-10.89, -0.97, 29.75], [-7.76, -4.23, 29.81], [-7.76, -4.32, 27.68], [-10.94, -1.02, 27.77], [-6.98, -2.32, 38.1], [-8.96, -1.68, 38.18], [-8.95, -1.68, 36.03], [-6.98, -2.32, 36.03], [-6.98, -2.32, 33.95], [-8.95, -1.68, 33.95], [-8.94, -1.66, 31.86], [-6.98, -2.32, 31.88], [-6.99, -2.3, 29.7], [-8.95, -1.65, 29.76], [-9.05, -1.67, 27.58], [-7.08, -2.36, 27.72], [-8.53, -6.17, 38.1], [-10.51, -5.53, 38.18], [-10.5, -5.53, 36.03], [-8.53, -6.17, 36.03], [-8.53, -6.17, 33.95], [-10.5, -5.53, 33.95], [-10.51, -5.54, 31.87], [-8.53, -6.17, 31.89], [-8.52, -6.15, 29.85], [-10.5, -5.54, 29.84], [-10.48, -5.49, 27.84], [-8.54, -6.19, 27.92], [-9.73, -3.6, 38.1], [-11.7, -2.96, 38.18], [-11.7, -2.96, 36.03], [-9.73, -3.61, 36.03], [-9.73, -3.61, 33.95], [-11.7, -2.96, 33.95], [-11.68, -2.96, 31.87], [-9.72, -3.6, 31.89], [-9.69, -3.55, 29.79], [-11.68, -2.95, 29.83], [-11.72, -2.96, 27.81], [-9.74, -3.61, 27.8], [-1.49, 0.25, 38.1], [-3.47, 0.89, 38.18], [-3.46, 0.89, 36.03], [-1.49, 0.24, 36.03], [-1.49, 0.25, 33.95], [-3.46, 0.89, 33.95], [-3.47, 0.88, 31.86], [-1.5, 0.23, 31.89], [-1.52, 0.2, 29.75], [-3.45, 0.88, 29.79], [-3.42, 0.93, 27.66], [-1.45, 0.28, 27.71], [-12.47, -4.89, 38.1], [-4.67, 3.45, 38.18], [-4.66, 3.45, 36.03], [-12.47, -4.89, 36.03], [-12.47, -4.89, 33.95], [-4.66, 3.45, 33.95], [-4.68, 3.44, 31.87], [-12.48, -4.89, 31.89], [-12.48, -4.91, 29.84], [-4.69, 3.43, 29.81], [-4.61, 3.48, 27.79], [-12.45, -4.86, 27.89], [-4.24, -1.04, 38.1], [-6.21, -0.4, 38.18], [-6.21, -0.4, 36.03], [-4.24, -1.04, 36.03], [-4.24, -1.04, 33.95], [-6.21, -0.4, 33.95], [-6.22, -0.4, 31.85], [-4.24, -1.04, 31.87], [-4.23, -1.06, 29.73], [-6.23, -0.41, 29.75], [-6.2, -0.45, 27.54], [-4.15, -1.01, 27.8], [-5.43, 1.53, 38.1], [-2.27, -1.68, 38.18], [-2.27, -1.68, 36.03], [-5.43, 1.53, 36.03], [-5.43, 1.53, 33.95], [-2.27, -1.68, 33.95], [-2.26, -1.7, 31.85], [-5.44, 1.51, 31.88], [-5.47, 1.47, 29.72], [-2.24, -1.7, 29.75], [-2.22, -1.68, 27.51], [-5.41, 1.51, 27.72]], "largest_force_eV_per_A": 0.049}, "run_times": ["structure search with the learned potential PET-MAD and D3 (248 atoms): 653 s on 16 vCPUs (AMD EPYC).", "r²SCAN+rVV10 potentials and edges of a bulk crystal in our DFT code (4 atoms): 5 s on 16 vCPUs (AMD EPYC).", "HSE06 band edges of a bulk crystal in our DFT code (4 atoms): 4 s on 16 vCPUs (AMD EPYC).", "r²SCAN+rVV10 relaxation of a slab in our DFT code, 5 runs (108 to 248 atoms): 120 to 1,535 s each on 16 vCPUs (Intel Xeon).", "r²SCAN+rVV10 single point of a slab in our DFT code, 2 runs (248 atoms): 253 to 302 s each on 60 vCPUs (Intel Xeon).", "r²SCAN+rVV10 single point of a slab in our DFT code, 3 runs (108 to 140 atoms): 113 to 226 s each on 16 vCPUs (Intel Xeon)."]}